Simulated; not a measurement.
{"property": "energy of slip along a plane", "host": "CdTe", "host_structure": "zinc-blende", "slip": "slip by 1/2[1 -1 0] on (1 1 1), in the shuffle set", "condition": "−2% of biaxial strain", "series": ["The slip by 1/2[1 -1 0] on (1 1 1), in the shuffle set in zinc-blende CdTe, by biaxial strain"], "definition": "It's the generalised stacking-fault energy: the excess over the perfect crystal, for each unit of area, as the crystal above a plane slips on that below. Its highest value is the unstable fault energy, and isn't a dislocation's Peierls barrier. On the straight path the atoms and the cell relax only along the normal. Its second half mirrors its first. On the free path they also relax sideways, at right angles to the vector. No atom relaxes along the vector, and the plane keeps its smallest cell, so a lower route may exist. The strain lies in the fault's plane, and the crystal is free along the normal.", "method": "r²SCAN, with plane waves and PAW, in a leaning periodic cell of 12 atoms with no vacuum, and one slip plane in its 23 Å. The learned potential PET-MAD mapped 187 shifts, up to 1.6 Å to either side of the straight path, in the unstrained neutral crystal. Its lowest route gave the free path's starts. The plane waves faded out smoothly about a cutoff of 390 eV, with Gaussian smearing of 0.05 eV, and energies are taken to zero width. It was relaxed on 6×6×1 (generalised) k-points, and its energy is on 10×10×1 (generalised). The DFT code's search for lower electronic states ran on each final structure, and included magnetic ones. HSE06, PBEsol and LDA repeated the highest points as single points on r²SCAN's structures, at 300, 300 and 300 eV. The structures were scaled by 0.990 for PBEsol and 0.977 for LDA, which brings the pure host to that functional's own volume. HSE06 took the coarser mesh, and its energies add r²SCAN's change from that to the finer one. There is no spin–orbit coupling, and no vibration or temperature. Neighbours are listed out to 3.46 Å, or to 1.22 times the nearest one's distance if that is more.", "known_errors": "The energy of slip hasn't been checked against measurements. Cells half as long again moved six curves' tops by 0.3% on average. A search on a wider grid, with about four times the points, found no lower unbroken path for any of 20 curves drawn at random. The effect of strain or of carriers hasn't been checked against measurements.", "geometry_r2SCAN": {"vector_in_the_printed_cells_ang": [2.272, -3.935, 0.0], "its_length_ang": 4.544, "gap_between_the_atomic_planes_ang": 2.829}, "straight_path": {"highest_energy_mJ_per_m2": {"r2SCAN": 445, "HSE06": 476, "PBEsol": 417, "LDA": 442}, "agreement": "The methods agree on the sign. They span 59, or 13% of their mean size.", "its_share_of_the_vector": 0.5, "steepest_slope_r2SCAN_GPa": 3.34, "curve_r2SCAN": {"share_of_the_vector": [0.062, 0.125, 0.188, 0.25, 0.312, 0.375, 0.438, 0.5], "energy_mJ_per_m2": [9.6, 38.4, 87.2, 156, 242, 336, 414, 445], "restoring_stress_GPa": [0.67, 1.36, 2.07, 2.75, 3.26, 3.2, 2.1, 0.0], "expansion_along_the_normal_ang": [0.0, -0.02, -0.04, -0.07, -0.09, -0.1, -0.11, -0.1], "gap_on_the_mesh_eV": [1.73, 1.71, 1.68, 1.62, 1.54, 1.43, 1.34, 1.3], "shortest_distance_across_the_plane_ang": ["Cd–Te 2.83", "Cd–Te 2.85", "Cd–Te 2.87", "Cd–Te 2.91", "Cd–Te 2.97", "Cd–Te 3.07", "Cd–Te 3.21", "Cd–Te 3.39"]}, "at_the_highest_point_r2SCAN": {"on_the_coarser_mesh_mJ_per_m2": 445, "nearest_inequivalent_atoms": [{"element": "Cd", "height_ang": -5.21, "neighbours_ang": "3 Te at 2.815, 1 Te at 2.837", "bader_charge_e": 0.6}, {"element": "Te", "height_ang": -2.37, "neighbours_ang": "1 Cd at 2.837, 3 Cd at 2.850", "bader_charge_e": -0.58}, {"element": "Cd", "height_ang": -1.26, "neighbours_ang": "3 Te at 2.850, 2 Te at 3.388", "bader_charge_e": 0.68}, {"element": "Te", "height_ang": 1.26, "neighbours_ang": "3 Cd at 2.857, 2 Cd at 3.388", "bader_charge_e": -0.7}, {"element": "Cd", "height_ang": 2.39, "neighbours_ang": "1 Te at 2.827, 3 Te at 2.857", "bader_charge_e": 0.61}, {"element": "Te", "height_ang": 5.22, "neighbours_ang": "3 Cd at 2.812, 1 Cd at 2.827", "bader_charge_e": -0.6}], "cell_ang": [[4.544, 0.0, 0.0], [2.272, 3.935, 0.0], [-1.136, 1.968, 22.988]], "atoms_ang": ["Te 2.272 3.935 1.467", "Cd 2.272 1.312 2.483", "Te 2.272 1.312 5.316", "Cd 4.544 2.624 6.336", "Te 4.544 2.624 9.173", "Cd 2.272 3.935 10.286", "Te 3.408 1.968 12.799", "Cd 1.136 3.279 13.931", "Te 1.136 3.279 16.758", "Cd 3.408 4.591 17.771", "Te 3.408 4.591 20.606", "Cd 3.408 1.968 21.622"]}}, "free_path": {"highest_energy_mJ_per_m2": {"r2SCAN": 371, "HSE06": 415, "PBEsol": 348, "LDA": 365}, "agreement": "The methods agree on the sign. They span 67, or 18% of their mean size.", "its_share_of_the_vector": 0.5, "curve_r2SCAN": {"share_of_the_vector": [0.062, 0.125, 0.188, 0.25, 0.312, 0.375, 0.438, 0.5, 0.562, 0.625, 0.688, 0.75, 0.812, 0.875, 0.938], "energy_mJ_per_m2": [9.5, 38.1, 85.0, 148, 223, 296, 351, 371, 351, 296, 223, 148, 85.0, 38.1, 9.5], "restoring_stress_GPa": [0.67, 1.33, 1.96, 2.48, 2.7, 2.35, 1.37, 0.0, -1.37, -2.35, -2.7, -2.48, -1.96, -1.33, -0.67], "expansion_along_the_normal_ang": [0.0, -0.02, -0.05, -0.09, -0.13, -0.2, -0.25, -0.26, -0.25, -0.2, -0.13, -0.09, -0.05, -0.02, 0.0], "move_to_the_side_ang": [-0.01, -0.05, -0.12, -0.22, -0.37, -0.53, -0.7, -0.77, -0.7, -0.53, -0.37, -0.22, -0.12, -0.05, -0.01], "gap_on_the_mesh_eV": [1.73, 1.71, 1.68, 1.63, 1.57, 1.51, 1.4, 1.33, 1.4, 1.51, 1.57, 1.63, 1.68, 1.71, 1.73], "shortest_distance_across_the_plane_ang": ["Cd–Te 2.83", "Cd–Te 2.85", "Cd–Te 2.87", "Cd–Te 2.91", "Cd–Te 2.97", "Cd–Te 3.05", "Cd–Te 3.18", "Cd–Te 3.35", "Cd–Te 3.18", "Cd–Te 3.05", "Cd–Te 2.97", "Cd–Te 2.91", "Cd–Te 2.87", "Cd–Te 2.85", "Cd–Te 2.83"]}, "at_the_highest_point_r2SCAN": {"on_the_coarser_mesh_mJ_per_m2": 371, "nearest_inequivalent_atoms": [{"element": "Cd", "height_ang": -5.1, "neighbours_ang": "2 Te at 2.812, 1 Te at 2.821, 1 Te at 2.834", "bader_charge_e": 0.61}, {"element": "Te", "height_ang": -2.27, "neighbours_ang": "1 Cd at 2.805, 1 Cd at 2.834, 2 Cd at 2.856", "bader_charge_e": -0.59}, {"element": "Cd", "height_ang": -1.19, "neighbours_ang": "1 Te at 2.805, 2 Te at 2.856, 2 Te at 3.355", "bader_charge_e": 0.68}, {"element": "Te", "height_ang": 1.19, "neighbours_ang": "1 Cd at 2.824, 2 Cd at 2.885, 2 Cd at 3.355", "bader_charge_e": -0.72}, {"element": "Cd", "height_ang": 2.34, "neighbours_ang": "2 Te at 2.824, 2 Te at 2.885", "bader_charge_e": 0.61}, {"element": "Te", "height_ang": 5.16, "neighbours_ang": "3 Cd at 2.813, 1 Cd at 2.824", "bader_charge_e": -0.6}], "cell_ang": [[4.544, 0.0, 0.0], [2.272, 3.935, 0.0], [-1.799, 1.585, 22.826]], "atoms_ang": ["Te 2.348 3.979 1.548", "Cd 2.348 1.356 2.566", "Te 2.365 1.366 5.397", "Cd 4.643 2.680 6.418", "Te 4.518 2.608 9.248", "Cd 2.214 3.902 10.333", "Te 2.767 1.597 12.707", "Cd 0.457 2.887 13.856", "Te 0.554 2.943 16.678", "Cd 2.827 4.256 17.693", "Te 2.822 4.253 20.525", "Cd 2.822 1.629 21.543"]}}, "perfect_crystal_r2SCAN": {"space_group": "F-43m (216)", "unstrained_cell_to_which_the_indices_refer": {"a_ang": 6.558, "b_ang": 6.558, "c_ang": 6.558, "alpha": 90.0, "beta": 90.0, "gamma": 90.0}, "bulk_modulus_at_fixed_shape_and_sites_GPa": 40, "unstrained_gap_eV": 1.17, "stress_xx_yy_zz_GPa_tension_positive": [-1.5, -1.5, 0.0], "atoms": [{"element": "Te", "neighbours_ang": "3 Cd at 2.815, 1 Cd at 2.829", "bader_charge_e": -0.61}, {"element": "Cd", "neighbours_ang": "3 Te at 2.815, 1 Te at 2.829", "bader_charge_e": 0.61}]}, "run_times": ["r²SCAN relaxation of the perfect crystal, in the DFT code (2 atoms): 9 s on 8 vCPUs (AMD EPYC).", "a search of paths of slip on the learned potential PET-MAD (6 atoms): 25 s on 16 vCPUs (AMD EPYC).", "r²SCAN single points of the perfect crystal, in the DFT code (12 atoms): 31 s on 8 vCPUs (AMD EPYC).", "r²SCAN relaxations and single points along a slip, in the DFT code, 3 runs (12 atoms): 75 to 1,763 s each on 16 vCPUs (Intel Xeon).", "HSE06 single points on r²SCAN's structures, in the DFT code (12 atoms): 350 s on 16 vCPUs (AMD EPYC 9755).", "PBEsol search for the perfect crystal's volume, in the DFT code (2 atoms): 4 s on 8 vCPUs (AMD EPYC).", "PBEsol single points on r²SCAN's structures, in the DFT code (12 atoms): 96 s on 16 vCPUs (AMD EPYC 9755).", "LDA search for the perfect crystal's volume, in the DFT code (2 atoms): 3 s on 8 vCPUs (AMD EPYC).", "LDA single points on r²SCAN's structures, in the DFT code (12 atoms): 96 s on 16 vCPUs (Intel Xeon Platinum 8488C)."]}